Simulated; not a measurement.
{"reaction": "HfCl4 + Si(OH)(NH2)3 → Hf(OSi(NH2)3)Cl3 + HCl", "site": "Si(OH)(NH2)3 stands for a silanol on nitride. The surface is silicon nitride.", "what": "Exchange. It breaks Hf–Cl and H–O, and makes Hf–O and H–Cl.", "about": "In area-selective deposition, unwanted growth often starts at a few sites or flaws of the surface that should stay bare. This is one first reaction at such a site, of a precursor, a fragment of one, an inhibitor, a co-reactant or a by-product. The second reactant is a small molecule that stands for one site of a surface, and its other groups only cap the bonds that would go on into the solid. It's free in the gas, so it lacks the solid's stiffness, crowding and neighbouring sites, and a cap that bends round and binds can set a value or a trend. Each molecule is taken as a monomer, though some dimerise, as many of Al's do. The entropies and rates are those of two free molecules, so they don't give a chance of sticking to a surface. The reaction was listed by rule, so the same pair may react faster in another way, and its molecules may never have been made. A complex may be held by a cap, and needn't be the lowest. Formulas show which atoms were joined at the start, and no multiple bonds.", "method": {"program": "PySCF 2.15.1, in Gaussian basis sets with density fitting. Elements beyond Kr have scalar-relativistic core potentials, and lighter ones no relativity.", "search": "The learned potential OrbMol-v2 searched each molecule's shapes, conformers and spins. It sought the path from random guesses with the bonds half made, and by drawing the free molecules together, and followed each saddle down on both sides. Isomers of one complex are taken to interconvert freely.", "structures": "The lowest few forms of each molecule and the lowest path's saddles were relaxed in ωB97X-D3(BJ), in def2-TZVP with def2-SVP on C and H. So were that path's intermediates, and the reactants' complex and the deepest one where the potential binds them by over 34 kJ/mol, in one whole spin. That functional also gave the harmonic vibrations (by finite differences), the dipoles, the Mayer bond orders and the Hirshfeld charges, whose free atoms are spherical, spin-restricted Hartree–Fock ones.", "energies": "Single points on those structures in def2-TZVPD, with no counterpoise correction. ωB97M-V is the main method, and each molecule has the spin that is lowest in it. Open shells are unrestricted, and so is a singlet saddle, pair's complex or molecule with a partly filled d shell, where ωB97X-D3(BJ) finds that lower. Those states were tested for stability only in that functional, from which the others start. The d⁰ molecules of Cr, Ru and Os were tested too, unless a doubt says otherwise, but are taken as open shells only where all four functionals prefer that by 8 kJ/mol or more, since exact exchange favours it. Other singlet molecules are restricted and untested. r²SCAN has no exact exchange, and usually puts barriers too low. Spin–orbit coupling is left out, but for the levels of free O, OH and halogen atoms, which are from separate first-order PBE0 runs in our DFT code.", "CCSD(T)": "On restricted Hartree–Fock orbitals with a frozen core, in def2-TZVPP, plus MP2's change on going to def2-QZVPP. It isn't extrapolated to a complete basis. Transition metals' outer s and p shells, and the d shells of Ga to Br and In to I, are correlated in these valence bases with no counterpoise correction, which overbinds their saddles and complexes (by up to 26 kJ/mol, or 39%, in a few tests in MP2).", "thermal_terms": "Ideal gases at 1 bar, of rigid rotors with unscaled harmonic vibrations, each in one conformer. The entropy of modes under about 100 cm⁻¹ is damped by Grimme's formula. All the methods share these terms.", "rates": "Transition-state theory from the free reactants over each saddle, with Eckart's tunnelling. That is in series with their meeting, as hard spheres 5 Å across, and with the products' parting, by detailed balance with such a meeting (or for a single product, with its falling apart at kT/h). They're forward rates, in the limit of high pressure, with any complex in a steady state. An error of 10 kJ/mol changes one eightfold at 300 °C. The shared entropies' error can be tenfold too, and isn't in the spread."}, "known_errors": ["Against measurements on small molecules, ωB97M-V missed three of our five marks. Its reaction enthalpies are off by 7 kJ/mol on average (8%) in 27 cases with no transition metal, which passed, and by 20 (24%) in 14 with one, which missed. Its 16 rates of abstraction are off threefold on average, which passed. Its 12 other rates are off twentyfold, and their changes between like cases by 106%, which missed. The worst are its only two of transition metals: Ti(NMe2)4 with NH3 is ten million times too slow, for no known reason, and Fe(CO)4 with H2, which changes spin, 20,000 times too fast. Its 20 activation energies are off by 7 kJ/mol (42%), which missed. In that order CCSD(T), which lacks that Ti case, is off by 6%, 16%, elevenfold, eightfold and 21%. Four more cases have no calculated rate. Nearly all the rates are of silanes and germanes, and none is of Mo, W, Ru, Rh or Ir, nor of an exchange between centres, a silylation, an addition to an oxo or a transfer of O.", "In 47 random cases with a rate, most of them small, a separate search from other random starts gave one over ten times higher in 1 (2%), by 300,000 times, and over ten times lower in 2.", "DFT refines only the potential's lowest saddle for a stage, unless that fails. ", "No site's model was checked against a measurement on a surface. So a small difference between two sites may be chance."], "molecules": {"HfCl4": {"spin": "singlet", "reacting_bonds": ["Hf–Cl 2.31 Å, order 1.17"], "charges_e": ["Hf +0.66"], "dipole_D": 0.0, "symmetry_number": 12}, "Si(OH)(NH2)3": {"spin": "singlet", "reacting_bonds": ["H–O 0.96 Å, order 0.94"], "dipole_D": 1.44, "symmetry_number": 1}, "Hf(OSi(NH2)3)Cl3": {"spin": "singlet", "reacting_bonds": ["Hf–O 1.96 Å, order 1.05"], "charges_e": ["Hf +0.66"], "dipole_D": 6.95, "symmetry_number": 1}, "HCl": {"spin": "singlet", "reacting_bonds": ["H–Cl 1.28 Å, order 0.99"], "dipole_D": 1.26, "symmetry_number": 1}}, "reaction_enthalpy_at_298_K_kJ_mol": {"ωB97M-V": -49.3, "PW6B95-D3(BJ)": -45.6, "PBE0-D3(BJ)": -43.3, "r²SCAN-D4": -42.0, "CCSD(T)": -51.1, "range": "9.1 kJ/mol, 20% of their mean size", "signs": "agree"}, "of_which_zero_point_kJ_mol": -6.7, "reaction_entropy_at_298_K_J_mol_K": -33.4, "ωB97M-V_reaction_free_energy_at_1_bar_kJ_mol": {"100 °C": -36.3, "200 °C": -32.2, "300 °C": -28.0, "400 °C": -23.8}, "paths": [{"whole_spin": "singlet", "tries": 224, "path": "The lowest found. A lower one may exist.", "stages": [{"saddle_between": "the reactants' complex and the products' complex, by descents on the potential, whose saddle is like this one", "imaginary_mode_cm-1": "332i", "enthalpy_over_the_free_reactants_at_298_K_kJ_mol": {"ωB97M-V": -55.2, "PW6B95-D3(BJ)": -51.6, "PBE0-D3(BJ)": -54.0, "r²SCAN-D4": -56.1, "range": "4.5 kJ/mol, 8% of their mean size", "signs": "agree"}, "of_which_zero_point_kJ_mol": -4.4, "entropy_at_298_K_J_mol_K": -190.0, "parting": ["Hf–Cl 2.81 Å, order 0.37", "H–O 1.51 Å, order 0.16"], "forming": ["Hf–O 2.08 Å, order 0.72", "H–Cl 1.38 Å, order 0.73"], "other_bonds_between_the_two": ["Hf–N 2.39 Å, order 0.43"], "charge_on_the_first_reactants_atoms_e": -0.15, "structure_Å": "Hf 0.00 0.00 0.00; Cl 0.23 1.57 1.76; Cl -2.73 -0.08 0.70; Cl 2.21 -0.61 -0.53; Cl -0.60 1.33 -1.84; N 0.61 -3.92 -0.08; H 0.90 -4.77 0.39; H 1.22 -3.65 -0.84; Si -0.53 -2.86 0.55; N 0.11 -1.66 1.71; H 1.05 -1.81 2.05; H -0.47 -1.40 2.50; N -1.76 -3.73 1.33; H -2.21 -4.51 0.87; H -2.37 -3.31 2.02; O -0.95 -1.76 -0.59; H -2.21 -1.09 -0.09"}], "lowest_complexes_found": [{"what": "the reactants' complex", "enthalpy_over_the_free_reactants_at_298_K_kJ_mol": {"ωB97M-V": -138.7, "PW6B95-D3(BJ)": -133.5, "PBE0-D3(BJ)": -129.5, "r²SCAN-D4": -126.3, "range": "12.4 kJ/mol, 9% of their mean size", "signs": "agree"}, "entropy_at_298_K_J_mol_K": -180.8, "parting": ["Hf–Cl 2.44 Å, order 0.89", "H–O 0.96 Å, order 0.90"], "forming": ["Hf–O 2.32 Å, order 0.32", "H–Cl 3.15 Å, order 0.00"], "other_bonds_between_the_two": ["Hf–N 2.36 Å, order 0.44"], "charge_on_the_first_reactants_atoms_e": -0.43}]}], "rates": {"°C": [100, 200, 300, 400], "log10_rate_constant_cm3_per_molecule_and_s": {"ωB97M-V": [-9.6, -10.3, -11.2, -11.9], "PW6B95-D3(BJ)": [-9.7, -10.7, -11.6, -12.2], "PBE0-D3(BJ)": [-9.7, -10.4, -11.4, -12.0], "r²SCAN-D4": [-9.6, -10.3, -11.2, -11.8], "range": [0.1, 0.4, 0.4, 0.4]}, "ωB97M-V_log10_chance_per_collision": [-0.1, -0.8, -1.7, -2.5], "ωB97M-V_limited_at_300_°C_by": "a saddle", "ωB97M-V_tunnelling_factor_at_the_highest_saddle": [1.0, 1.0, 1.0, 1.0]}, "doubts": ["Some of these results are doubtful; see the notes after them."], "notes_on_the_results": {"doubts": ["In the product the new group has bent back and binds the metal again (Hf–N 2.41 Å, order 0.38), which lowers its enthalpy and entropy. A surface may not allow that, unless it's by a neighbouring group of the site itself.", "The highest saddle is also held by another of the model's groups (Hf–N 2.39 Å, order 0.43). Unless that is a neighbouring group of the site itself, a surface may not offer it, so the saddle may lie too low.", "Its highest saddle lies below the free reactants in electronic energy, where transition-state theory overstates the rate. No barrier was sought on the way into the complex before it."]}, "run_times": ["search over shapes, conformers and spins, with the learned potential OrbMol-v2, 4 runs (2 to 15 atoms): 10 to 41 s each on 4 vCPUs (AMD EPYC, Intel Xeon).", "ωB97X-D3(BJ) relaxations and vibrations, and single points in four functionals, in PySCF, 2 runs (5 to 12 atoms): 181 to 212 s each on 8 vCPUs (AMD EPYC).", "ωB97X-D3(BJ) relaxations and vibrations, and single points in four functionals, in PySCF (15 atoms): 1,377 s on 16 vCPUs (AMD EPYC).", "ωB97X-D3(BJ) relaxations and vibrations, and single points in four functionals, in PySCF (2 atoms): 8 s on 4 vCPUs (AMD EPYC).", "search for a reaction's path, with the learned potential OrbMol-v2, 2 runs (17 atoms): 368 to 505 s each on 16 vCPUs (AMD EPYC).", "ωB97X-D3(BJ) saddle search and vibrations, and single points in four functionals, in PySCF (17 atoms): 1,502 s on 16 vCPUs (AMD EPYC).", "ωB97X-D3(BJ) relaxation of a complex, its vibrations, and single points in four functionals, in PySCF (17 atoms): 2,927 s on 16 vCPUs (AMD EPYC).", "CCSD(T) in a triple-zeta basis, and MP2 in that and a quadruple-zeta one, in PySCF, 2 runs (5 to 12 atoms): 256 to 577 s each on 8 vCPUs (AMD EPYC).", "CCSD(T) in a triple-zeta basis, and MP2 in that and a quadruple-zeta one, in PySCF (15 atoms): 4,706 s on 32 vCPUs (AMD EPYC).", "CCSD(T) in a triple-zeta basis, and MP2 in that and a quadruple-zeta one, in PySCF (2 atoms): 4 s on 4 vCPUs (AMD EPYC)."]}